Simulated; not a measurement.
{"series": "Paramagnetic N on a site of O, at the charge +3, with S = 1", "what_changes": "the host or the site, and with them perhaps the atom that holds the spin", "about": "These values are gathered from the members' own records, and the series may have further members that aren't given here. A pair of members is compared in the methods that have both. The methods disagree on it if two put it in opposite orders, each by more than any stated margin, and it's otherwise too close to tell if one is within that margin. Signs are counted likewise. A percentage is null where the mean size is within the margin. Agreement between methods doesn't show that they're right.", "quantities": [{"quantity": "the isotropic hyperfine coupling of ¹⁴N, in MHz", "methods_and_checks": ["These are calculated by DFT in VASP, in HSE06, a dielectric-dependent PBE0, r²SCAN and PBEsol, all at HSE06's static structure, with no spin–orbit coupling. Even in the hybrids, a small isotropic part can be off by tens of per cent or more for that reason, as each record's tests on radicals show. Each cell has one k-point. For the same spin density a coupling goes as 1/S. Against measured couplings, HSE06's median error in size was 7% for nuclei other than transition-metal guests' own, which passed our check, and 39% for those, which missed it: d³ and d⁵ ions were too small, and the d⁷ and d⁸ ions of Co, Ni and Cu too large."], "members": [{"member": "N_O(+3) in bixbyite In₂O₃", "HSE06": 19.4, "DD-PBE0": 18.7, "r²SCAN": 35.9}, {"member": "N_O(+3) in bixbyite Y₂O₃", "note": "never the lowest charge", "HSE06": 20.7, "DD-PBE0": 21.2, "r²SCAN": 37.3}, {"member": "N_O(+3) in hafnon, HfSiO₄", "note": "never the lowest charge; perhaps not the lowest state", "HSE06": 30.3, "DD-PBE0": 31.0, "r²SCAN": 52.1}, {"member": "N_O(+3) in rutile SnO₂", "note": "never the lowest charge", "HSE06": 29.2, "DD-PBE0": 28.8, "r²SCAN": 46.9}, {"member": "N_O(+3) in zircon, ZrSiO₄", "note": "a small coupling of Zr is rough; never the lowest charge; perhaps not the lowest state", "HSE06": 29.7, "DD-PBE0": 29.9, "r²SCAN": 51.5}]}, {"quantity": "the net spin in the space that is nearer to the guest than to any other atom, in electrons", "methods_and_checks": ["These are calculated by DFT in VASP, in HSE06, a dielectric-dependent PBE0, r²SCAN and PBEsol, all at HSE06's static structure, with no spin–orbit coupling. Even in the hybrids, a small isotropic part can be off by tens of per cent or more for that reason, as each record's tests on radicals show. Each cell has one k-point. For the same spin density a coupling goes as 1/S. Against measured couplings, HSE06's median error in size was 7% for nuclei other than transition-metal guests' own, which passed our check, and 39% for those, which missed it: d³ and d⁵ ions were too small, and the d⁷ and d⁸ ions of Co, Ni and Cu too large."], "members": [{"member": "N_O(+3) in bixbyite In₂O₃", "HSE06": 1.226, "DD-PBE0": 1.221, "r²SCAN": 1.197, "PBEsol": 1.119}, {"member": "N_O(+3) in bixbyite Y₂O₃", "note": "never the lowest charge", "HSE06": 1.305, "DD-PBE0": 1.312, "r²SCAN": 1.269, "PBEsol": 1.192}, {"member": "N_O(+3) in hafnon, HfSiO₄", "note": "never the lowest charge; perhaps not the lowest state", "HSE06": 1.502, "DD-PBE0": 1.51, "r²SCAN": 1.475, "PBEsol": 1.387}, {"member": "N_O(+3) in rutile SnO₂", "note": "never the lowest charge", "HSE06": 1.255, "DD-PBE0": 1.254, "r²SCAN": 1.22, "PBEsol": 1.118}, {"member": "N_O(+3) in zircon, ZrSiO₄", "note": "a small coupling of Zr is rough; never the lowest charge; perhaps not the lowest state", "HSE06": 1.504, "DD-PBE0": 1.507, "r²SCAN": 1.477, "PBEsol": 1.388}], "agreement": {"margin": 0.02, "all methods": {"on_each_member's_sign": {"agree": 5, "disagree": 0}, "on_each_pair's_order": {"agree": 8, "disagree": 0, "too_close_to_tell": 2}}, "DD-PBE0 against HSE06": {"on_each_member's_sign": {"agree": 5, "disagree": 0}, "on_each_pair's_order": {"agree": 9, "disagree": 0, "too_close_to_tell": 1}, "mean_difference": 0.0024, "mean_absolute_difference_as_percent_of_the_mean_size": 0.4, "mean_absolute_difference_in_changes_between_members_as_percent_of_their_mean_size": 4.2}, "r²SCAN against HSE06": {"on_each_member's_sign": {"agree": 5, "disagree": 0}, "on_each_pair's_order": {"agree": 9, "disagree": 0, "too_close_to_tell": 1}, "mean_difference": -0.0308, "mean_absolute_difference_as_percent_of_the_mean_size": 2.3, "mean_absolute_difference_in_changes_between_members_as_percent_of_their_mean_size": 3.2}, "PBEsol against HSE06": {"on_each_member's_sign": {"agree": 5, "disagree": 0}, "on_each_pair's_order": {"agree": 8, "disagree": 0, "too_close_to_tell": 2}, "mean_difference": -0.118, "mean_absolute_difference_as_percent_of_the_mean_size": 8.7, "mean_absolute_difference_in_changes_between_members_as_percent_of_their_mean_size": 7.8}}}]}